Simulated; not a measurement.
{"property": "segregation of a dopant, solute or vacancy to a planar fault", "host": "Ge", "host_structure": "hexagonal-diamond", "fault": "I3 (T2) stacking fault on (0 0 0 1)", "guest": "Pb on a site of Ge, neutral", "series": ["Guests on sites of Ge at the I3 (T2) stacking fault on (0 0 0 1) in hexagonal-diamond Ge"], "definition": "A segregation energy is that of the cell with the guest at a site, less that with it at the reference, 11.9 Å from the fault's middle. A negative one means that the fault binds the guest. The record is for this charge alone, which needn't be the stable one.", "method": "r²SCAN in VASP 6.6.1, with plane waves and PAW, in a fixed periodic cell of 192 sites, in which the faults lie 26 Å apart and the guest 13.9 Å from its images. The learned potential PET-MAD, which knows no charge, relaxed 24 starts, with the guest or its neighbours pushed off each site. r²SCAN relaxed every atom, from each ideal site, shaken and without symmetry. It took the PAW files Ge and Pb_d, and our own optimiser moved the atoms. Any Bader charges are critic2's, on VASP's grid, and any moments are within the PAW spheres. The plane waves had a cutoff of 350 eV, with Gaussian smearing of 0.01 eV, and energies are taken to zero width. The k-mesh was 2×2×1, shifted off Γ. Each final structure was run with and without spin, unless it had closed shells and a gap of over 0.4 eV, and the lower state kept. HSE06 and PBEsol repeated the main sites as single points on r²SCAN's structures, at 350 and 350 eV. The structures were scaled by 1.004 for PBEsol, which brings the pure host to that functional's own volume. HSE06 began from r²SCAN's spin, at the one k-point (¼, ¼, ¼) and with a coarser grid for the orbitals, and its energies add r²SCAN's change from those to its own mesh and grid. There is no spin–orbit coupling, and no vibration or temperature. Neighbours are listed out to 2.99 Å, or to 1.22 times the nearest one's distance if that is more. The clean fault's and the perfect crystal's values are from smaller cells, with their own meshes and cutoffs.", "known_errors": "No segregation energy has been checked against a measurement. Wider or longer cells moved ten guests' energies by 0.003 eV (3%) on average, and at most by 0.019. A search with about three times the starts, and harder shakes, changed one of 32 cases drawn at random by over 0.01 eV: an interstitial H, by 0.08. None of those guests had a lone pair. Any checks and tests that are quoted were made in another program, our DFT code, on like cells. On 33 cases in semiconductors, the two programs' segregation energies differed on average by 0.005 eV (2%) in r²SCAN and 0.004 (2%) in HSE06, and at most by 0.04 of 1.5 eV.", "segregation_energy_on_the_site_nearest_the_fault's_middle_eV": {"r2SCAN": 0.002, "HSE06": 0.001, "PBEsol": -0.002}, "sites": [{"height_ang": -1.24, "segregation_energy_eV": {"r2SCAN": 0.002, "HSE06": 0.001, "PBEsol": -0.002}, "r2SCAN": {"without_the_guest": {"stacking": "hexagonal", "neighbours_ang": "3 Ge at 2.453, 1 Ge at 2.477"}, "neighbours_ang": "3 Ge at 2.636, 1 Ge at 2.655", "move_off_the_site_ang": 0.01, "bader_charge_e": 0.1, "gap_on_a_mesh_that_misses_the_band_edges_eV": 0.72}}, {"height_ang": -2.07, "segregation_energy_eV": {"r2SCAN": 0.043, "HSE06": 0.039, "PBEsol": 0.036}, "r2SCAN": {"without_the_guest": {"stacking": "cubic", "neighbours_ang": "4 Ge at 2.453"}, "neighbours_ang": "4 Ge at 2.635", "move_off_the_site_ang": 0.0, "bader_charge_e": 0.1, "gap_on_a_mesh_that_misses_the_band_edges_eV": 0.72}}, {"height_ang": -4.52, "segregation_energy_eV": {"r2SCAN": 0.045}, "r2SCAN": {"without_the_guest": {"stacking": "cubic", "neighbours_ang": "4 Ge at 2.453"}, "neighbours_ang": "4 Ge at 2.635", "move_off_the_site_ang": 0.0, "bader_charge_e": 0.1, "gap_on_a_mesh_that_misses_the_band_edges_eV": 0.7}}, {"height_ang": -5.35, "segregation_energy_eV": {"r2SCAN": 0.008}, "r2SCAN": {"without_the_guest": {"stacking": "hexagonal", "neighbours_ang": "3 Ge at 2.453, 1 Ge at 2.474"}, "neighbours_ang": "3 Ge at 2.635, 1 Ge at 2.650", "move_off_the_site_ang": 0.0, "bader_charge_e": 0.1, "gap_on_a_mesh_that_misses_the_band_edges_eV": 0.71}}, {"height_ang": -11.12, "segregation_energy_eV": {"r2SCAN": -0.002}, "r2SCAN": {"without_the_guest": {"stacking": "hexagonal", "neighbours_ang": "3 Ge at 2.454, 1 Ge at 2.472"}, "neighbours_ang": "3 Ge at 2.640, 1 Ge at 2.647", "move_off_the_site_ang": 0.01, "bader_charge_e": 0.1, "gap_on_a_mesh_that_misses_the_band_edges_eV": 0.69}}, {"height_ang": 11.95, "role": "the reference", "stands_at_eV": 0.0, "r2SCAN": {"without_the_guest": {"stacking": "hexagonal", "neighbours_ang": "3 Ge at 2.454, 1 Ge at 2.472"}, "neighbours_ang": "3 Ge at 2.640, 1 Ge at 2.647", "move_off_the_site_ang": 0.01, "bader_charge_e": 0.1, "gap_on_a_mesh_that_misses_the_band_edges_eV": 0.69}}], "change_in_the_fault's_energy_for_each_percent_of_those_sites_mJ_per_m2": {"about": "It's an estimate for dilute guests spread at random, with no segregation. One part sums the energies on the 8 atomic planes of Ge nearest the fault, and is uncertain by about 0.5, from the reference alone. The other is from the fault's own stress, as each per cent changes the lattice by +0.215%, taken as alike along all axes.", "r2SCAN": 0.2, "its_parts": {"from_the_sites": 2.2}}, "relaxation_volume_at_the_reference_from_the_cell's_pressure_r2SCAN_ang3": 14.7, "clean_fault_r2SCAN": {"energy_mJ_per_m2": -93.2, "expansion_along_the_normal_ang": -0.052, "volume_for_each_site_ang3": 22.84}, "perfect_crystal_r2SCAN": {"space_group": "P6_3/mmc (194)", "unstrained_cell_to_which_the_indices_refer": {"a_ang": 4.0, "b_ang": 4.0, "c_ang": 6.608, "alpha": 90.0, "beta": 90.0, "gamma": 120.0}, "bulk_modulus_at_fixed_shape_and_sites_GPa": 74, "unstrained_gap_on_its_own_denser_mesh_eV": 0.1}, "structures_r2SCAN": {"about": "The atoms are those nearest the guest, in Å from it, with z along the fault's normal.", "cell_ang": [[11.999, -6.927, 0.0], [0.0, 13.855, 0.0], [0.0, 0.0, 26.379]], "at_a_height_of_-1.24_ang": ["Pb 0.000 0.000 0.000", "Ge -2.145 -1.239 -0.899", "Ge 0.000 2.478 -0.899", "Ge 2.146 -1.239 -0.899", "Ge 0.001 0.000 2.655", "Ge 2.017 3.509 -0.015", "Ge 4.047 -0.008 -0.015", "Ge -2.030 -3.501 -0.014", "Ge 2.029 -3.501 -0.014", "Ge -4.047 -0.008 -0.015", "Ge -2.018 3.508 -0.015", "Ge 2.025 -1.169 -3.330", "Ge -2.027 -1.169 -3.330", "Ge -0.002 2.340 -3.331", "Ge -2.021 -1.168 3.337", "Ge 0.001 2.335 3.338", "Ge 2.023 -1.168 3.338"], "at_the_reference": ["Pb 0.000 0.000 0.000", "Ge 2.148 1.240 -0.902", "Ge 0.000 -2.481 -0.902", "Ge -2.149 1.240 -0.903", "Ge 0.000 0.001 2.647", "Ge -2.017 -3.508 -0.012", "Ge 2.018 -3.507 -0.012", "Ge -4.047 0.008 -0.012", "Ge -2.030 3.501 -0.012", "Ge 2.030 3.502 -0.012", "Ge 4.048 0.008 -0.012", "Ge 0.000 -2.334 3.338", "Ge 2.021 1.168 3.338", "Ge -2.023 1.168 3.338", "Ge 2.027 1.170 -3.351", "Ge 0.000 -2.341 -3.351", "Ge -2.027 1.170 -3.351", "Ge 0.001 0.000 -4.119"]}, "run_times": ["r²SCAN relaxation of the perfect crystal, in VASP (4 atoms): 275 s on 16 vCPUs (AMD EPYC).", "r²SCAN relaxation of a fault, with single points of it and of the perfect crystal, in VASP (16 atoms): 257 s on 32 vCPUs (AMD EPYC).", "a search of a guest's sites and forms on the learned potential PET-MAD (192 atoms): 117 s on 16 vCPUs (AMD EPYC).", "r²SCAN runs of the wide cell without a guest, in VASP, 2 runs (192 atoms): 521 to 2,757 s each on 32 vCPUs (AMD EPYC, Intel Xeon).", "r²SCAN relaxation and single point of a guest at one site, in VASP, 6 runs (192 atoms): 1,042 to 1,754 s each on 32 vCPUs (AMD EPYC, Intel Xeon).", "HSE06 single points on r²SCAN's structures, in VASP, 3 runs (192 atoms): 2,461 to 3,046 s each on 32 vCPUs (AMD EPYC).", "PBEsol search for the perfect crystal's volume, in VASP (4 atoms): 21 s on 16 vCPUs (AMD EPYC).", "PBEsol single points on r²SCAN's structures, in VASP, 3 runs (192 atoms): 585 to 1,106 s each on 32 vCPUs (AMD EPYC)."]}